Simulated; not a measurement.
{"property": "local vibrational modes of a defect", "host": "4H-SiC", "formula": "SiC", "defect": "N on a site of C paired with S on a site of C", "symbol": "N_C–S_C", "charge": "+1", "space_group_of_the_host": "P6_3mc", "series": ["Local modes of N on a site of C paired with another defect, in 4H-SiC", "Local modes of N_C–S_C in 4H-SiC, by charge", "Local modes of N_C–S_C(+1) across hosts"], "method": "Every value is calculated by DFT, and not measured, in the plane-wave PAW program VASP 6.6.1, and is in the meta-GGA r²SCAN unless it's under another method's name. The cell has 160 sites, on the lattice of r²SCAN in our DFT code, with one mean-value k-point, a cutoff of 500 eV and the PAW files C_GW_new, N_GW_new, S_GW and Si. Its charge has a uniform background, and its forces no correction for that. Each run began with a rough one in PBEsol, from neutral atoms, whose mismatch in charge can set off a BRMIX warning there. The form and spin that it starts from were the lowest at this charge in HSE06, in a search of many sites, shapes and spins in our DFT code, on an earlier build, in which this charge is stable for some Fermi levels. That leaves out states whose carrier spreads into the host's bands. Such a search misses a lower form in about 4% of cases. r²SCAN relaxed that start, and moved the light atom (N#1) by ±0.02 Å along three axes. The other force constants began as the perfect supercell's in r²SCAN, with guessed springs for new bonds. Those that a local mode needs were then calculated, by further moves along it, until at least 95% of it lay along calculated moves. That analysis is by our own code. To compare methods, r²SCAN, the screened hybrid HSE06 and the GGAs PBEsol and RPBE were each set to relax the defect in a cell of 96 sites with one k-point, and to move it there along the highest of those modes, up to three (only the highest of a degenerate set), allowing for a small change in their shape. All keep that one lattice. Each method's own would change its values. There is no dispersion term, spin–orbit coupling, temperature or zero-point expansion of the lattice.", "lab_check": "For modes of heavier atoms, r²SCAN passed a check against 45 measured lines in semiconductors, with none in an oxide. It found no mode for one. Its harmonic values of the rest were 2.0% off on average and 9% at worst, and its changes between defects in one host were 8% off, with the right sign in 269 of the 270 that were over 3%. HSE06 was about 2% off, and PBEsol and RPBE 3 to 4% too low. Over both H and heavier atoms, 45 isotope shifts were 4.6% off. Most of the measured lines were read in abstracts, reviews and tables, and no mode in a gap of the host's bands was among them.", "known_error": "Most defects' modes in such crystals differ by under 3% between this cell and a smaller one. But among those for which the smaller was given up, as here, they differed by up to 15%, and no cell larger than this one was tried. Harder PAW files at 950 eV changed 115 defects' modes by 0.5% on average and 7% at most. Moving every atom changed three defects' by at most 0.2%. A mode near a band's edge can count as local in one cell and not in another, and one can be missed if it's weakly localised, above all in a gap, or if it lies mostly on a displaced neighbour. Under 1,000 cm⁻¹ HSE06's values, which come from its forces, are now and then rough. ", "definitions": "A local mode here lies outside the perfect crystal's phonon bands (over 1% above their top, or in a gap and 2.5% clear of them), and has at least 30% of its kinetic energy on the light atoms and their neighbours. The defect's other atoms may have modes of their own, which are given apart, and only where they were calculated and lie over 2% above the bands. The point group is that of the atoms within about 3 Å of the defect, to 0.05 Å. Modes that it makes degenerate are given as one, at their mean, since the cell's shape and its k-points can split them, and can lower the point group too. Wavenumbers are harmonic unless they're called anharmonic, and are for each element's commonest isotope. Whether a mode shows in infrared absorption or Raman scattering isn't calculated. A light atom's force constants and own wavenumbers are with every other atom held, along its three principal axes, and aren't lines of a spectrum. Its quartiles are those of the wavenumbers among which its kinetic energy along that axis is shared once all atoms move. Inside the host's bands these are rough, since they rest mostly on the perfect crystal's force constants, and are no sharp lines. A small v is a vacancy.", "notes": ["A smaller cell, of 96 sites, was tried first and given up. A light atom's bond came out 1.1% off the search's."], "structure_in_r²SCAN": {"shape": "One S lies on a 4-fold site of C, with 4 Si at 2.16 to 2.48 Å. One N lies on a 4-fold site of C, with 4 Si at 1.82 to 2.04 Å. Those two atoms are 2.99 Å apart. Of the host's other atoms, these have drawn together: Si–Si from 3.08 to 2.40 Å, Si–Si from 3.08 to 2.57 Å and Si–Si from 3.08 to 2.58 Å.", "point_group": "Cs", "atoms_Å": {"N#1": "0.000 0.000 0.000", "Si#2": "1.546 -0.772 0.565", "Si#3": "-1.550 -0.775 0.561", "Si#4": "-0.002 0.788 -1.696", "Si#5": "-0.003 2.008 0.370", "S#6": "-0.001 -1.540 -2.560", "C#7": "3.040 0.154 -0.092", "C#8": "-3.042 0.153 -0.096"}, "largest_force_left_eV/Å": 0.007}, "electrons_in_r²SCAN": {"net_spin_μB": 0, "least_gap_within_one_spin_at_the_k_point_eV": 1.34, "energies_of_other_net_spins_above_it_unrelaxed_with_96_sites_and_one_k_point_eV": {"2 μB": 1.32}}, "top_of_the_host's_phonon_bands_in_r²SCAN": "956 cm⁻¹, from the force constants of a perfect cell of 160 sites. Those lack the long-range field of the longest longitudinal optical waves, which may lie higher, or in a gap. Without that field a gap among the optical bands can also close, and a mode in it then isn't listed.", "local_modes": [{"r²SCAN_wavenumber_cm⁻¹": 714, "degeneracy": 1, "lies": "in the gap between the host's phonon bands, from 627 to 740 cm⁻¹", "shares_of_its_kinetic_energy": {"N#1": 0.48, "Si#2": 0.09, "C#8": 0.09, "Si#3": 0.08, "C#7": 0.07}, "moves_for_a_longest_of_1": {"N#1": "-1.00 0.03 -0.04", "Si#2": "0.28 -0.12 0.07", "Si#3": "0.27 0.12 -0.06", "C#7": "-0.34 0.20 -0.12", "C#8": "-0.38 -0.24 0.14"}, "changes_of_bonds_with_those_moves": {"N#1–Si#2": 1.19, "N#1–Si#3": -1.12}, "direction_of_N#1's_move": "88° from the c axis", "isotopes_in_r²SCAN": [{"change": "¹⁵N in place of ¹⁴N at N#1", "wavenumber_cm⁻¹": 701, "shift_cm⁻¹": -13.3}], "by_method_with_96_sites_and_one_k_point_cm⁻¹": {"r²SCAN": 693, "HSE06": 706, "PBEsol": 665, "RPBE": 676}, "methods'_range_as_%_of_their_mean": 6.0}, {"r²SCAN_wavenumber_cm⁻¹": 661, "degeneracy": 1, "lies": "in the gap between the host's phonon bands, from 627 to 740 cm⁻¹", "shares_of_its_kinetic_energy": {"N#1": 0.59, "Si#4": 0.1, "Si#3": 0.04, "Si#2": 0.03}, "moves_for_a_longest_of_1": {"N#1": "-0.05 -0.49 0.87", "Si#2": "-0.05 0.08 -0.14", "Si#3": "0.08 0.09 -0.15", "Si#4": "0.00 0.12 -0.26", "Si#5": "0.00 0.07 0.00", "C#7": "-0.08 0.11 -0.11", "C#8": "0.06 0.11 -0.10"}, "changes_of_bonds_with_those_moves": {"N#1–Si#2": -0.55, "N#1–Si#3": -0.67, "N#1–Si#4": 1.28, "N#1–Si#5": 0.39}, "direction_of_N#1's_move": "30° from the c axis", "isotopes_in_r²SCAN": [{"change": "¹⁵N in place of ¹⁴N at N#1", "wavenumber_cm⁻¹": 648, "shift_cm⁻¹": -12.9}, {"change": "³⁰Si in place of ²⁸Si at Si#4", "wavenumber_cm⁻¹": 659, "shift_cm⁻¹": -2.1}], "by_method_with_96_sites_and_one_k_point_cm⁻¹": {"r²SCAN": 646, "HSE06": 654, "PBEsol": 633, "RPBE": 637}, "methods'_range_as_%_of_their_mean": 3.3}], "light_atoms_in_r²SCAN": [{"atom": "N#1", "neighbours_Å": {"Si#2": 1.818, "Si#3": 1.822, "Si#4": 1.871, "Si#5": 2.042}, "principal_axes": [{"axis": "-1.00 0.02 -0.04", "force_constant_eV/Å²": 24.1, "own_wavenumber_cm⁻¹": 684, "quartiles_cm⁻¹": [710, 710, 750]}, {"axis": "0.04 0.41 -0.91", "force_constant_eV/Å²": 19.5, "own_wavenumber_cm⁻¹": 615, "quartiles_cm⁻¹": [520, 660, 660]}, {"axis": "0.01 0.91 0.41", "force_constant_eV/Å²": 9.48, "own_wavenumber_cm⁻¹": 429, "quartiles_cm⁻¹": [290, 440, 470]}]}], "bonds_by_method_with_96_sites_and_one_k_point_Å": {"mean from N#1 to Si#2, Si#3 and Si#4": {"r²SCAN": 1.85, "HSE06": 1.846, "PBEsol": 1.861, "RPBE": 1.858}}, "host_crystal": {"primitive_cell_Å": ["3.0779 0.0000 0.0000", "-1.5390 2.6655 0.0000", "0.0000 0.0000 10.0772"], "supercell_matrices": {"160 sites": [[0, 4, 0], [2, -1, -1], [-5, -2, 0]], "96 sites": [[4, 2, 0], [-2, 2, 0], [1, 2, 1]]}}, "run_times": ["r²SCAN relaxation, force constants and local modes, in VASP, in the small cell (96 atoms): 1,104 s on 16 vCPUs (AMD EPYC).", "r²SCAN relaxation, force constants and local modes, in VASP, in the main cell (160 atoms): 3,189 s on 16 vCPUs (AMD EPYC).", "r²SCAN relaxation and displacements, in VASP, in the small cell (96 atoms): 702 s on 16 vCPUs (AMD EPYC).", "HSE06 relaxation and displacements, in VASP, in the small cell (96 atoms): 1,013 s on 32 vCPUs (AMD EPYC).", "PBEsol relaxation and displacements, in VASP, in the small cell (96 atoms): 389 s on 16 vCPUs (AMD EPYC).", "RPBE relaxation and displacements, in VASP, in the small cell (96 atoms): 367 s on 16 vCPUs (AMD EPYC).", "r²SCAN single point at another spin, in VASP, in the small cell (96 atoms): 89 s on 16 vCPUs (AMD EPYC)."]}